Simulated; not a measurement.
{"series": "Local modes of Si_C–H_i(+1) across hosts", "what_changes": "the host", "about": "These values are gathered from the members' own records, and the series may have further members that aren't given here. A pair of members is compared in the methods that have both. The methods disagree on it if two put it in opposite orders, each by more than any stated margin, and it's otherwise too close to tell if one is within that margin. Signs are counted likewise. A percentage is null where the mean size is within the margin. Agreement between methods doesn't show that they're right.", "quantities": [{"quantity": "the harmonic wavenumber of the highest local vibrational mode of the defect's light atoms and their neighbours, in cm⁻¹", "methods_and_checks": ["Plane-wave PAW DFT in VASP, by finite displacements, in cells of 64 to 224 sites. Each method relaxes the defect itself, on one fixed lattice. A mode counts as local only outside the host's phonon bands, so a defect with none may still vibrate faster than one whose mode lies in a gap between them. Another method's value is for the mode that is highest in r²SCAN, though it may not be that method's own highest. It's r²SCAN's value times their ratio, which may be from a smaller cell or fewer k-points. A small v is a vacancy. For modes of H, r²SCAN passed a check against 43 measured lines, mostly stretches, in Si, Ge, III–V and II–VI compounds and oxides. Taking the anharmonic fundamental where one is given, it was 3.3% off on average and 12% at worst, and its changes between defects in one host were 15% off, with the right sign in all 61 that were over 3%. Ten of those stretches have only a harmonic value, which was 5% too high on average. With the same anharmonic shifts, HSE06 was about 4% off (mostly too high), PBEsol 6% (mostly too low) and RPBE 3%."], "members": [{"member": "4H-SiC", "note": "In r²SCAN it lies 128% above the host's phonon bands. The light atom with the largest share is H (97%), which is nearest to Si at 1.48 Å and Si at 1.77 Å.", "r²SCAN": 2184.0, "HSE06": 2196.0, "PBEsol": 2036.0, "RPBE": 2080.0}, {"member": "diamond", "note": "In r²SCAN it lies 133% above the host's phonon bands. The light atom with the largest share is H (98%), which is nearest to C at 1.12 Å and C at 1.14 Å.", "r²SCAN": 3142.0, "HSE06": 2994.0, "PBEsol": 2852.0, "RPBE": 3003.0}], "agreement": {"margin": 10.0, "all methods": {"on_each_member's_sign": {"agree": 2, "disagree": 0}, "on_each_pair's_order": {"agree": 1, "disagree": 0}}, "HSE06 against r²SCAN": {"on_each_member's_sign": {"agree": 2, "disagree": 0}, "on_each_pair's_order": {"agree": 1, "disagree": 0}, "mean_difference": -68.0, "mean_absolute_difference_as_percent_of_the_mean_size": 3.0, "mean_absolute_difference_in_changes_between_members_as_percent_of_their_mean_size": 16.7}, "PBEsol against r²SCAN": {"on_each_member's_sign": {"agree": 2, "disagree": 0}, "on_each_pair's_order": {"agree": 1, "disagree": 0}, "mean_difference": -219.0, "mean_absolute_difference_as_percent_of_the_mean_size": 8.2, "mean_absolute_difference_in_changes_between_members_as_percent_of_their_mean_size": 14.8}, "RPBE against r²SCAN": {"on_each_member's_sign": {"agree": 2, "disagree": 0}, "on_each_pair's_order": {"agree": 1, "disagree": 0}, "mean_difference": -122.0, "mean_absolute_difference_as_percent_of_the_mean_size": 4.6, "mean_absolute_difference_in_changes_between_members_as_percent_of_their_mean_size": 3.7}}}]}